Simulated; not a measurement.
{"formula": "Fr2Hf(BO3)2", "space_group": "R-3m", "property": "orbital make-up of the electronic states", "method": {"name": "r²SCAN, with Löwdin's projections of the states", "program": "our DFT code", "known_error": "In our tests on 61 crystals, our DFT code and VASP agreed within 0.05 eV on a centre and 1 point on a share nine times in ten, but another choice of orbitals often changes a share by 10 to 60% of itself, and typically moves a centre by 0.1 eV, or by 0.3 for an early metal's d and 0.7 for a metal's p."}, "notes": ["Our DFT code projects the states on free atoms' orbitals, made orthogonal by Löwdin's method, and our own script averages over energy, so counts and shares are approximate.", "A shell's centre is the mean energy of the middle 80% of its filled states, over all its element's atoms, and its marks are the means around their 10% and 90% points. Its count includes its share of the bonds, so a formally empty shell has one too.", "What a shell has below the lowest energy that is counted, as in the 2s bands of N, O and F, is left out, so its count can be short.", "Energies are from the valence-band top, and states are counted down to −12 eV. A shell may have gaps between its marks, so its centre is a mean and needn't be a level. Weight in a distant band can pull a mark far out, and the centre too.", "The shares of the highest filled and the lowest empty state are means over any states that are degenerate with them. Those within 0.3 eV can differ, since a flatter band nearby can outweigh that state.", "These states are calculated without spin–orbit coupling, which would split Hf 5d.", "The remaining notes are on the crystal's structure and ground state.", "Nearly all the compounds of Fr from which the hull is built are copies of like elements' compounds, so a missing competing phase is likelier than usual.", "The gap in r²SCAN is typically 20 to 30% too narrow, by our tests."], "caution": "Some of these results are doubtful; see the notes after them.", "structure": {"cell": {"a": 5.328, "c": 24.575}, "sites": [["Fr", "6c", 0, 0, 0.2247], ["Hf", "3a", 0, 0, 0], ["B", "6c", 0, 0, 0.3806], ["O", "18h", 0.1492, 0.8508, 0.6178]], "relaxed_in": "r²SCAN", "starting_structure": "a guess, made by putting other elements into another crystal's structure, with its cell estimated from like compounds, by learned potentials and a fit to DFT's volumes"}, "values": {"filled_shells": {"Hf 5d": {"electrons_per_atom": 1.7, "centre_eV": -3.98, "lower_mark_eV": -6.7, "upper_mark_eV": -1.8}, "B 2p": {"electrons_per_atom": 1.0, "centre_eV": -4.63, "lower_mark_eV": -6.5, "upper_mark_eV": -3.3}, "O 2p": {"electrons_per_atom": 5.0, "centre_eV": -2.91, "lower_mark_eV": -6.2, "upper_mark_eV": -0.8}}, "shares_within_0.3_eV_of_the_valence_band_top_percent": {"O 2p": 99, "the rest": 1}, "shares_within_0.3_eV_of_the_conduction_band_bottom_percent": {"O 2p": 2, "Hf 5d": 1, "the rest": 97}, "shares_of_the_highest_filled_state_percent": {"O 2p": 99, "the rest": 1}, "shares_of_the_lowest_empty_state_percent": {"Hf 5d": 1, "the rest": 99}}, "ground_state": {"method": "r²SCAN", "program": "our DFT code", "energy_above_hull_meV_per_atom": 0, "magnetic_order": "none"}, "notes_on_the_results": {"notes": ["The rest of the states lies in shells that aren't named, such as most elements' outer s, or in no orbital, as between the atoms. At the conduction-band bottom it is so large that the named shells are a poor description. Most metals' empty p shells aren't projected on, so their neighbours' counts and shares take in part of that weight."]}, "run_times": {"this_property": ["Our DFT code, r²SCAN single point with density of states (11 atoms, 6×6×6 k-mesh, 12×12×12 k-mesh for the density of states): 14 s on 16 vCPUs (AMD EPYC)."]}}